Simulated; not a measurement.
{"property": "ideal compressive strength", "host": "NbN", "host_structure": "rock-salt", "load": "compression along [1 1 0]", "series": ["Ideal strengths of rock-salt NbN", "The ideal strength of rock-salt crystals in compression along [1 1 0]"], "definition": "The crystal is shortened along [1 1 0], which is z, with its atoms and the other five stresses relaxed. The stress and strain along z count as positive in compression. The x axis is along [0 0 1]. The ideal strength is the first peak of the true stress against the engineering strain, along a path that keeps the cell's periodicity and the symmetry that the load leaves. It is an upper bound for a crystal with no defects, and real ones usually fail far below it.", "method": "r²SCAN, PBEsol and RPBE each relaxed the crystal and followed its own path, in VASP 6.6.1 (a patched build), in a cell of 2 atoms with 6,859 k-points and Methfessel–Paxton smearing of 0.2 eV. All values are from plane waves to 600 eV and the PAW datasets Nb_sv_GW and N_GW_new. Stresses were corrected for the basis's Pulay stress. An optimiser of ours relaxed whatever the load's symmetry leaves free, until what was left should change the stress by about 1% or 0.02 GPa, though a point, even the peak, can be some 6% high where the crystal is about to give way. The highest point was then nudged, within that symmetry, and relaxed again more tightly. A fall of under 2% or 0.12 GPa isn't counted as a peak. The peak is the highest calculated point, so its strain can be off by half a step, and its stress can be about 2% low. The runs had no spin, and at the highest stress a start from parallel moments found no lower state. There is no spin–orbit coupling, zero-point motion or temperature.", "known_errors": "Values of this sort haven't been checked against measurements. In a sample of cases, a finer k-mesh with less smearing moved most peaks by under 1%, but several metals' by up to 7%. Where a curve pauses, the mesh can also decide whether that pause counts as the first peak, and so change the value severalfold. Single points in a second code, our DFT code, on the same structures gave most peak stresses within 2%, and all over 1 GPa within 6%. A metal's first slope is less certain than its peak. ", "doubts": ["Some of these results are doubtful; see the notes after them."], "peak_stress_GPa": {"r2SCAN": 15.1, "PBEsol": 17.3, "RPBE": 15.3}, "agreement": "The methods span 2.2 GPa, or 14% of their mean size.", "strain_at_the_peak_percent": {"r2SCAN": 6.0, "PBEsol": 6.5, "RPBE": 6.5}, "how_the_path_ends": {"r2SCAN, PBEsol and RPBE": "The stress passes through a smooth peak."}, "earlier_instability": "Whether a distortion that the path forbids sets in earlier wasn't tested.", "peak_stress_over_modulus_under_this_load_r2SCAN": 0.068, "unstrained_crystal": {"space_group": "Fm-3m (225)", "conventional_cell_to_which_the_indices_refer": {"r2SCAN": {"a_ang": 4.411}, "PBEsol": {"a_ang": 4.381}, "RPBE": {"a_ang": 4.442}}, "modulus_under_this_load_from_the_elastic_constants_r2SCAN_GPa": 223, "the_same_from_a_parabola_through_the_path's_first_three_points_r2SCAN_GPa": 211, "structure_r2SCAN": {"cell_ang": [[2.206, -1.56, 1.56], [2.206, 1.56, 1.56], [0.0, 0.0, 3.119]], "atoms_ang": ["Nb 0.000 0.000 0.000", "N 2.206 0.000 3.119"]}}, "path_r2SCAN": {"columns": ["strain_percent", "stress_GPa", "energy_meV_per_atom", "volume_change_percent", "strain_along_x_percent", "strain_along_y_percent", "the_Nb–N_bond_that_stretches_most_ang"], "rows": ["0.0 | 0.0 | 0.0 | 0.0 | 0.0 | 0.0 | 2.206", "0.8 | 1.85 | 0.5 | -0.2 | 0.0 | 0.6 | 2.207", "2.0 | 5.27 | 3.3 | -0.5 | 0.1 | 1.4 | 2.207", "4.0 | 11.4 | 14.9 | -1.1 | 0.1 | 2.9 | 2.208", "5.0 | 13.6 | 23.5 | -1.3 | 0.0 | 3.8 | 2.206", "6.0 | 15.1 | 33.6 | -1.5 | -0.1 | 4.9 | 2.204", "6.5 | 14.9 | 38.9 | -1.4 | -0.1 | 5.5 | 2.203", "7.0 | 12.5 | 43.7 | -1.2 | -0.3 | 6.6 | 2.198", "8.0 | 10.5 | 51.5 | -1.0 | -0.7 | 8.3 | 2.191"]}, "path_PBEsol_strain_percent_and_stress_GPa": "0.0 -0.02; 0.8 1.97; 2.0 5.58; 4.0 12.2; 5.0 14.8; 6.0 16.9; 6.5 17.3; 7.0 17.1; 8.0 15.1", "path_RPBE_strain_percent_and_stress_GPa": "0.0 0.0; 0.8 1.77; 2.0 5.02; 4.0 11.0; 5.0 13.3; 6.0 15.2; 6.5 15.3; 6.8 15.2; 7.0 14.5; 8.0 12.9", "at_the_highest_stress_r2SCAN": {"space_group": "Immm (71)", "stresses_xx_yy_zz_yz_xz_xy_GPa_tension_positive": [0.0, 0.0, -15.1, 0.0, 0.0, 0.0], "bonds_in_the_cell_with_their_lengths_unstrained_and_here_ang": ["6 Nb–N: 2.21 to 2.20"], "structure": {"cell_ang": [[2.204, -1.636, 1.466], [2.204, 1.636, 1.466], [0.0, 0.0, 2.932]], "atoms_ang": ["Nb 0.000 0.000 0.000", "N 2.204 0.000 2.932"]}}, "notes_on_the_results": {"doubts": ["In r²SCAN this structure is unstable, or nearly so, even with no load: its lowest phonon is 10.63i THz at q = (1, 0, 0), and its stiffness's least eigenvalue 65 GPa. So the values are those of a crystal that may distort only as far as its cell and symmetry allow."]}, "run_times": ["r²SCAN relaxation of the crystal, in VASP (2 atoms): 236 s on 16 vCPUs (AMD EPYC).", "r²SCAN relaxations along the path, in VASP (2 atoms): 1,393 s on 16 vCPUs (AMD EPYC).", "r²SCAN single point at the peak, and a trial of moments, in VASP (2 atoms): 125 s on 16 vCPUs (Intel Xeon).", "r²SCAN phonons and stiffness of the unstrained crystal, in VASP (32 atoms): 1,717 s on 32 vCPUs (AMD EPYC).", "PBEsol relaxation of the crystal, in VASP (2 atoms): 28 s on 16 vCPUs (Intel Xeon).", "PBEsol relaxations along the path, in VASP (2 atoms): 545 s on 16 vCPUs (AMD EPYC).", "RPBE relaxation of the crystal, in VASP (2 atoms): 28 s on 16 vCPUs (AMD EPYC).", "RPBE relaxations along the path, in VASP (2 atoms): 486 s on 16 vCPUs (AMD EPYC)."]}